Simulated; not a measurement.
{"formula": "Sr3Sc2MoO9", "space_group": "C2/m", "property": "elastic stiffness", "method": {"name": "r²SCAN, from the stresses under small strains with the atoms relaxed, at 0 K", "program": "dft", "known_error": "In our tests of r²SCAN on semiconductors and insulators without moments, the bulk modulus was typically 6% from the measured one (167 crystals), and the shear modulus 4%, mostly too high (57)."}, "notes": ["The remaining notes are on the crystal's structure and ground state.", "The gap in r²SCAN is typically 20 to 30% too narrow, by our tests."], "caution": "Some of these results are doubtful; see the notes after them.", "values": {"bulk_modulus_GPa": null, "shear_modulus_GPa": null, "young_modulus_GPa": null, "poisson_ratio": null, "elastically_stable": null, "elastic_constants_GPa": null, "density_g_per_cm3": 5.04}, "structure": {"cell": {"a": 17.886, "b": 8.141, "c": 5.652, "beta": 108.36}, "sites": [["Sr", "4g", 0, 0.2378, 0], ["Sr", "8j", 0.1607, 0.243, 0.6675], ["Sc", "2c", 0, 0, 0.5], ["Sc", "2d", 0, 0.5, 0.5], ["Sc", "4i", 0.1664, 0, 0.1705], ["Mo", "4i", 0.3331, 0, 0.829], ["O", "4h", 0, 0.2542, 0.5], ["O", "4i", 0.0721, 0, 0.8703], ["O", "4i", 0.1033, 0, 0.4004], ["O", "4i", 0.2409, 0, 0.9312], ["O", "4i", 0.2743, 0, 0.484], ["O", "4i", 0.3978, 0, 0.1746], ["O", "4i", 0.4278, 0, 0.7395], ["O", "8j", 0.1705, 0.2631, 0.1709]], "relaxed_in": "r²SCAN", "starting_structure": "a guess, made by putting other elements into another crystal's structure, and relaxing or resizing it with learned potentials"}, "ground_state": {"method": "r²SCAN", "program": "dft", "energy_above_hull_meV_per_atom": 0, "magnetic_order": "none"}, "notes_on_the_results": {"notes": ["A strain of about 1% moves atoms by up to 0.25 Å, too far for the stresses to be taken as linear in it, so there are no reliable elastic constants. The crystal is very soft along that motion, or unstable. Atoms of the site O1, counting that element's sites in the structure's order, move furthest, one of them roughly along [102], under the strain ε₂ = −1%, ε₄ = +1.5% (x along a and y in the plane of a and b).", "A linear fit to the stresses all the same gives, in GPa, C₁₁ = 246, C₁₂ = 112, C₁₃ = 82.9, C₂₂ = 253, C₂₃ = 103, C₃₃ = 249, C₄₄ = 58.5, C₅₅ = 73.0, C₆₆ = 60.7, C₁₅ = −5.1, C₂₅ = −10.6, C₃₅ = 6.2, C₄₆ = 4.2 (atoms relaxed under strains of about 1%, x along a and y in the plane of a and b). Hill's mean of those gives a bulk modulus of 149 GPa and a shear modulus of 67.6 GPa. These numbers may be far off, and don't count as results."]}, "run_times": {"this_property": ["r²SCAN relaxation in a fixed cell for the elastic constants, 8 runs (30 atoms, 48 k-points): from 24 s (5 steps) to 98 s (7 steps) on 16 vCPUs (Intel Xeon), summing to 6.2 min."]}}